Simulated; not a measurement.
{"formula": "CaCu6Sn2", "space_group": "P4/mmm", "property": "plasma frequency and Fermi velocity", "method": {"name": "r²SCAN", "program": "The DFT code and BoltzTraP2 26.3.1", "known_error": "In our tests on 28 metals, its plasma frequencies missed the measured ones by 13% in the median and were mostly too high, most of all in the magnets Fe and FeSn, at 1.7 and 2.6 times the measured."}, "notes": ["BoltzTraP2 interpolated the bands from 324 irreducible k-points. The sums over the Fermi surface are at 300 K, without spin–orbit coupling. The plasma frequency is Drude's, unscreened. All electrons are taken to have one mean free path λ, which isn't calculated. Correlations that make electrons heavier are left out."], "structure": {"cell": {"a": 4.262, "c": 8.383}, "sites": [["Ca", "1a", 0, 0, 0], ["Cu", "1b", 0, 0, 0.5], ["Cu", "1d", 0.5, 0.5, 0.5], ["Cu", "4i", 0, 0.5, 0.3452], ["Sn", "2h", 0.5, 0.5, 0.1705]], "relaxed_in": "r²SCAN", "starting_structure": "a guess, made by putting other elements into a known structure and scaling its cell"}, "values": {"plasma_frequency_eV": 5.57, "rms_fermi_velocity_1e5_m_per_s": 8.13, "resistivity_times_mean_free_path_1e-16_ohm_m2": 13.4, "lowest_plasma_frequency_eV": 5.13, "highest_plasma_frequency_eV": 5.77, "resistivity_times_mean_free_path_along_best_axis_1e-16_ohm_m2": 12.3, "resistivity_times_mean_free_path_along_worst_axis_1e-16_ohm_m2": 16.1}, "ground_state": {"method": "r²SCAN", "program": "dft", "energy_above_hull_meV_per_atom": 91, "magnetic_order": "none"}, "notes_on_the_results": {"notes": ["The plasma frequency is 5.77 eV in the ab plane and 5.13 along c, with a root mean square of 5.57. On their own k-mesh, these sums have 0.30 states per eV and atom at the Fermi level.", "The resistivity times λ is 12.3 × 10⁻¹⁶ Ω m² in the ab plane and 16.1 along c, with a harmonic mean of 13.4."]}, "run_times": {"this_property": ["r²SCAN single point with band energies (9 atoms, 294 k-points, bands at 60 k-points): 17 s on 4 vCPUs (AMD EPYC).", "r²SCAN single point with band energies, 4 runs (9 atoms, 294 k-points): from 12 s (bands at 140 k-points) to 19 s (bands at 320 k-points) on 16 vCPUs, summing to 56 s.", "BoltzTraP2, band interpolation and Boltzmann transport, 3 runs (9 atoms, 6 bands): from 11 s (140 irreducible k-points) to 13 s (60 irreducible k-points) on 4 vCPUs (AMD EPYC), summing to 36 s.", "Together these used 18 vCPU-minutes."]}}